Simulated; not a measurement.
{"formula": "Ge2P2S6", "space_group": "Pc", "property": "lattice thermal conductivity", "of": {"temperature_K": 600}, "method": {"name": "the phonons' Boltzmann equation with three-phonon, four-phonon and isotope scattering, and wave-like tunnelling between branches, on forces from r²SCAN+rVV10", "program": "The DFT code, phono3py 4.13 and FourPhonon 1.3, with our own scripts for the force constants", "known_error": "Our test against measurement left out runs that failed such a check."}, "notes": ["The crystal is taken as perfectly ordered, and any mixing of its elements on one kind of site, as in a solid solution, would usually lower the conductivity, and greatly if their masses differ widely.", "An element's sites are numbered in the order in which the structure lists them.", "Wavevectors q are in the reciprocal axes of the conventional cell.", "The remaining notes are on the crystal's structure and ground state.", "The gap in r²SCAN+rVV10 is typically 20 to 30% too narrow, by our tests."], "caution": "Some of these results are doubtful; see the notes after them.", "values": {"conductivity_W_per_m_K": null}, "structure": {"cell": {"a": 6.398, "b": 7.442, "c": 11.456, "beta": 123.29}, "sites": [["Ge", "2a", 0, 0.0947, 0], ["Ge", "2a", 0.4294, 0.3554, 0.4645], ["P", "2a", 0.8321, 0.1365, 0.2346], ["P", "2a", 0.8292, 0.3556, 0.3659], ["S", "2a", 0.0524, 0.4567, 0.8591], ["S", "2a", 0.2018, 0.0715, 0.3388], ["S", "2a", 0.4757, 0.4519, 0.276], ["S", "2a", 0.649, 0.0689, 0.7574], ["S", "2a", 0.6759, 0.2262, 0.0384], ["S", "2a", 0.9667, 0.2328, 0.5529]], "relaxed_in": "r²SCAN+rVV10", "starting_structure": "a guess, made by putting other elements into another crystal's structure, and relaxing or resizing it with learned potentials"}, "ground_state": {"method": "r²SCAN+rVV10", "program": "dft", "energy_above_hull_meV_per_atom": 19, "magnetic_order": "none"}, "notes_on_the_results": {"notes": ["The conductivity isn't settled, since much of the heat would pass by tunnelling between modes, which this method overestimates in a crystal of weakly bound layers, chains or molecules.", "The solution itself came to 0.67 W/(m K), as a mean over directions. That and the figures below may be far off, and count as no values. The force constants were fitted to the forces in 142 randomly displaced supercells, with Born charges found by perturbation theory with r²SCAN.", "By direction, the solution came to 0.90 W/(m K) along a, 0.50 along b and 0.87 along c, and its principal values are 0.50, 0.52 and 1.00. The lowest lies along b. The lowest isn't settled, since much of it is tunnelling between modes, which this method overestimates across weakly bound layers or chains.", "The heat capacity is 1.74 MJ/(m³ K). In displacements as large as classical thermal motion's, the cubic forces are 23% of the harmonic ones. The strongest bonds set that figure, which says little of a loosely held atom. Over all the modes, most of which carry little heat, the phonons' widths are on average 5.1% of their frequencies. Four-phonon collisions make 16% of the scattering of those that carry the heat.", "Half of the heat is carried by phonons below 29 cm⁻¹, and nine tenths below 71, in a spectrum that reaches 614 and whose widest gap runs from 446 to 540. Half is carried by free paths of over 12 nm, in modes that hold 0.52% of the heat capacity. Half is carried by phonons that are faster than 2.0 km/s, and half by those that live longer than 5.6 ps. These medians follow whichever modes still carry the heat, so more scattering can raise them.", "By frequency, in steps of 20 cm⁻¹ from zero, the shares of the heat are 24, 47, 15, 6, 2, 1, 1, 0 and 1%, with 5% above 180. By branch, counted from the lowest at each wavevector, the first 6 carry 29, 26, 22, 4, 4 and 3%, and the other 54 together 12%.", "These are the 8 modes with the largest shares of the heat on this mesh of 315 wavevectors, each with its number of equivalent wavevectors, its frequency, speed and lifetime, and their joint share: branch 3 at q = (1/9, 0, −1/5), ×2, 29 cm⁻¹, 4.1 km/s, 8.8 ps, 3.2%; branch 3 at q = (1/9, 1/7, −1/5), ×4, 34 cm⁻¹, 3.5 km/s, 6.0 ps, 2.9%; branch 1 at q = (1/9, 1/7, 0), ×4, 14 cm⁻¹, 2.5 km/s, 11 ps, 2.6%; branch 2 at q = (1/9, 0, −1/5), ×2, 17 cm⁻¹, 2.5 km/s, 19 ps, 2.5%; branch 3 at q = (0, 1/7, 0), ×2, 20 cm⁻¹, 3.0 km/s, 12 ps, 2.5%; branch 3 at q = (0, 0, 1/5), ×2, 23 cm⁻¹, 3.5 km/s, 9.1 ps, 2.4%; branch 3 at q = (1/9, 0, 0), ×2, 27 cm⁻¹, 3.7 km/s, 7.2 ps, 2.2%; branch 2 at q = (1/9, 1/7, 0), ×4, 23 cm⁻¹, 2.4 km/s, 10 ps, 2.2%. The modes nearest Γ also stand for the longer waves that the mesh misses, so their shares, and those of the lowest frequencies, depend on the mesh. The four-phonon rates are sampled at random, so the lifetime and share of a mode that is scattered mostly that way can be far off.", "It would be 15% higher without four-phonon scattering, the same with one isotope of each element, and the same by relaxation times, which treat every collision as resisting the flow. Tunnelling between modes gives 29% of it, or 0.20 W/(m K), which is left out of the shares of the heat above. Our own correction for the longest sound waves, which phono3py's mesh samples poorly, gives 12% of the conductivity. In grains of 100 nm, whose walls scatter every phonon, it is 0.60 W/(m K), or 90% as much. That includes 0.20 W/(m K) of tunnelling, which was calculated again with the walls' scattering added to the modes' widths. Of the heat in those grains, tunnelling aside, half is carried below 32 cm⁻¹ and nine tenths below 85, and the lowest three branches carry 74%. Tunnelling isn't calculated again for the mean values without four-phonon scattering and with one isotope of each element, but is held at 0.20 W/(m K).", "By the fitted force constants, the lowest optical mode at Γ is 49 cm⁻¹, with 57% of its kinetic energy on Ge (34% on Ge2 and 23% on Ge1) and 35% on S (10% on S2); and the lowest mode of the waves that double the cell, at q = (0, 0, 1/2), is 30 cm⁻¹, with 50% of its kinetic energy on S, 37% on Ge (21% on Ge2 and 16% on Ge1) and 14% on P. Under 40 cm⁻¹ the fit can be off by tens of cm⁻¹, and can hide a weak instability. A mode can be low because its atoms are heavy, so these shares needn't show which atom is held most loosely.", "At 600 K its phonons are strongly damped. Heat then also shifts their frequencies, which is left out, and can change the value by a third or more.", "A separate calculation of its harmonic spectrum, by frozen waves, found no imaginary mode at its own wavevectors."]}, "run_times": {"this_property": ["Drawing of randomly displaced supercells: 3 s on 4 vCPUs (AMD EPYC).", "r²SCAN+rVV10 single point, 146 runs: from 8 s (60 atoms, 2×2×2 k-mesh) to 50 s (100 atoms, 6 k-points) on 16 vCPUs, summing to 38 min.", "r²SCAN DFPT permittivity and Born charges with their ground state (20 atoms, 36 k-points, further k-points of its own for the field's response): 48 s on 16 vCPUs (Intel Xeon).", "phono3py and FourPhonon, phonon Boltzmann transport with three-phonon scattering and randomly sampled four-phonon processes, after a fit of force constants to given forces (20 atoms, 315 three-phonon q-points): 12 min on 16 vCPUs (Intel Xeon).", "Together these used 14 vCPU-hours."]}}